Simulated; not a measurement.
{"formula": "Fr2B2S5", "space_group": "Cmcm", "property": "orbital make-up of the electronic states", "method": {"name": "r²SCAN+rVV10, with Löwdin's projections of the states", "program": "our DFT code", "known_error": "In our tests on 61 crystals, our DFT code and VASP agreed within 0.05 eV on a centre and 1 point on a share nine times in ten, but another choice of orbitals often changes a share by 10 to 60% of itself, and typically moves a centre by 0.1 eV, or by 0.3 for an early metal's d and 0.7 for a metal's p."}, "notes": ["Our DFT code projects the states on free atoms' orbitals, made orthogonal by Löwdin's method, and our own script averages over energy, so counts and shares are approximate.", "A shell's centre is the mean energy of the middle 80% of its filled states, over all its element's atoms, and its marks are the means around their 10% and 90% points. Its count includes its share of the bonds, so a formally empty shell has one too.", "Energies are from the valence-band top, and states are counted down to −17 eV. A shell may have gaps between its marks, so its centre is a mean and needn't be a level. Weight in a distant band can pull a mark far out, and the centre too.", "The shares of the highest filled and the lowest empty state are means over any states that are degenerate with them. Those within 0.3 eV can differ, since a flatter band nearby can outweigh that state.", "The rest of the states lies in shells that aren't named, such as most elements' outer s, or in no orbital, as between the atoms. Most metals' empty p shells aren't projected on, so their neighbours' counts and shares take in part of that weight.", "The values leave out spin–orbit coupling.", "The remaining notes are on the crystal's structure and ground state.", "Nearly all the compounds of Fr from which the hull is built are copies of like elements' compounds, so a missing competing phase is likelier than usual.", "The gap in r²SCAN+rVV10 is typically 20 to 30% too narrow, by our tests."], "values": {"filled_shells": {"B 2p": {"electrons_per_atom": 2.3, "centre_eV": null, "lower_mark_eV": null, "upper_mark_eV": -2.2}, "S 3p": {"electrons_per_atom": 4.5, "centre_eV": -2.74, "lower_mark_eV": -6.7, "upper_mark_eV": -0.4}}, "shares_within_0.3_eV_of_the_valence_band_top_percent": {"S 3p": 95, "the rest": 5}, "shares_within_0.3_eV_of_the_conduction_band_bottom_percent": {"S 3p": 76, "B 2p": 4, "the rest": 20}, "shares_of_the_highest_filled_state_percent": {"S 3p": 96, "the rest": 3}, "shares_of_the_lowest_empty_state_percent": {"S 3p": 67, "B 2p": 5, "the rest": 29}}, "structure": {"cell": {"a": 15.764, "b": 7.622, "c": 9.265}, "sites": [["Fr", "8e", 0.1501, 0, 0], ["B", "8g", 0.0927, 0.4123, 0.25], ["S", "4c", 0, 0.2646, 0.25], ["S", "8g", 0.0665, 0.6468, 0.25], ["S", "8g", 0.1982, 0.342, 0.25]], "relaxed_in": "r²SCAN+rVV10", "starting_structure": "a guess, made by putting other elements into another crystal's structure, with its cell estimated from like compounds, by learned potentials and a fit to DFT's volumes"}, "ground_state": {"method": "r²SCAN+rVV10", "program": "our DFT code", "energy_above_hull_meV_per_atom": 30, "magnetic_order": "none"}, "notes_on_the_results": {"notes": ["Part of B 2p lies far down, among the s bands, which pull its lower mark down to −13.3 eV, and can pull its centre too, which comes out at −6.17 eV, so neither is given as a value."]}, "run_times": {"this_property": ["Our DFT code, r²SCAN+rVV10 single point with density of states (18 atoms, 48 k-points, 384-point k-mesh for the density of states): 61 s on 16 vCPUs (Intel Xeon)."]}}